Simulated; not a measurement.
{"formula": "Fr2NaTlCl6", "space_group": "Fm-3m", "property": "effective masses", "method": {"name": "r²SCAN+rVV10 without spin–orbit coupling or phonons, as the bare bands' conductivity masses, averaged over each edge's carriers at 300 K", "program": "The DFT code and BoltzTraP2 26.3.1"}, "notes": ["The distance to the next band is the least at one k-point, among the states within 0.1 eV of the edge.", "Spin–orbit coupling on its heavy atoms can change the masses markedly.", "Spin–orbit coupling splits a degenerate valence top, and in our tests on nine cubic crystals made the holes' density-of-states mass 1.8 times lighter.", "The remaining notes are on the crystal's structure and ground state.", "Nearly all the compounds of Fr from which the hull is built are copies of like elements' compounds, so a missing competing phase is likelier than usual.", "The gap of a halide in r²SCAN+rVV10 is typically 25 to 35% too narrow, by our tests."], "caution": "Some of these results are doubtful; see the notes after them.", "structure": {"cell": {"a": 10.638}, "sites": [["Fr", "8c", 0.25, 0.25, 0.25], ["Na", "4a", 0, 0, 0], ["Tl", "4b", 0.5, 0.5, 0.5], ["Cl", "24e", 0.2563, 0, 0]], "relaxed_in": "r²SCAN+rVV10", "starting_structure": "a guess, made by putting other elements into another crystal's structure, with its cell estimated from like compounds, by learned potentials and a fit to DFT's volumes"}, "values": {"electron_mass_mₑ": 0.48, "electron_density_of_states_mass_mₑ": 0.46, "effective_density_of_conduction_states_at_300_K_per_cm3": 7.8e+18, "conduction_bottom_at": "Γ", "distance_to_the_next_conduction_band_eV": 4.09, "hole_mass_mₑ": 3.2, "hole_density_of_states_mass_mₑ": 11, "effective_density_of_valence_states_at_300_K_per_cm3": 8.9e+20, "valence_top_at": "Γ", "distance_to_the_next_valence_band_eV": 0.0}, "ground_state": {"method": "r²SCAN+rVV10", "program": "dft", "energy_above_hull_meV_per_atom": 0, "magnetic_order": "none"}, "notes_on_the_results": {"notes": ["Three bands meet at the valence top, to within 5 meV."], "on_the_method": {"known_error": "We have no test on bands as narrow as its holes', whose masses depend strongly on the functional, and whose real carriers often hop as small polarons, while in our tests the electrons' masses of 12 semiconductors were 8% off HSE06's."}}, "run_times": {"this_property": ["r²SCAN+rVV10 single point with band energies, 3 runs (10 atoms, 3×3×3 k-mesh): from 20 s (bands at 1 k-point) to 27 s (bands at 16 k-points) on 4 vCPUs (Intel Xeon), summing to 73 s.", "r²SCAN+rVV10 single point with band energies, 4 runs (10 atoms, 3×3×3 k-mesh): from 11 s (bands at 84 k-points) to 54 s (bands at 320 k-points) on 16 vCPUs, summing to 1.7 min.", "BoltzTraP2, band interpolation and Boltzmann transport (10 atoms, 9 bands, 280 irreducible k-points): 11 s on 4 vCPUs (AMD EPYC).", "Together these used 33 vCPU-minutes."]}}